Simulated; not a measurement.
{"series": "Pairs of Si on a site of Hf with a defect on a site of Hf in zircon-type HfSiO4, at the charge +1", "what_changes": "the partner", "about": "These values are gathered from the members' own records, and the series may have further members that aren't given here. A pair of members is compared in the methods that have both. The methods disagree on it if two put it in opposite orders, each by more than any stated margin, and it's otherwise too close to tell if one is within that margin. Signs are counted likewise. A percentage is null where the mean size is within the margin. Agreement between methods doesn't show that they're right.", "quantities": [{"quantity": "the relaxation volume with the Fermi level tied to the conduction band's edge, in Å³", "methods_and_checks": ["Plane-wave PAW DFT, from supercells' stresses, with each method on its own lattice. Against measurements, and as a share of their mean size, HSE06 missed the volumes of 12 dopants in Si, Ge, GaAs and diamond by 20% on average, the pressure shifts of 16 levels in Si, Ge, GaAs and InP by 19%, and the traceless dipoles of 6 defects in Si and diamond by 26%, with every clear sign right. Most of those levels' shifts are largely the band's own. No other host was checked, and so no oxide or nitride."], "members": [{"member": "Si on a site of Hf", "HSE06": 14.4, "DD-r²SCAN": 13.1, "HSEsol": 12.9}, {"member": "Ti on a site of Hf", "HSE06": -12.1, "DD-r²SCAN": -13.0, "r²SCAN": -12.7}], "agreement": {"margin": 0.7, "all methods": {"on_each_member's_sign": {"agree": 2, "disagree": 0}, "on_each_pair's_order": {"agree": 1, "disagree": 0}}, "DD-r²SCAN against HSE06": {"on_each_member's_sign": {"agree": 2, "disagree": 0}, "on_each_pair's_order": {"agree": 1, "disagree": 0}, "mean_difference": -1.1, "mean_absolute_difference_as_percent_of_the_mean_size": 8.3, "mean_absolute_difference_in_changes_between_members_as_percent_of_their_mean_size": 1.5}}}]}